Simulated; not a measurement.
{"series": "Core-level shifts of Ti in rock-salt MgO", "what_changes": "its site, its partner and the charge", "about": "These values are gathered from the members' own records, and the series may have further members that aren't given here. A pair of members is compared in the methods that have both. The methods disagree on it if two put it in opposite orders, each by more than any stated margin, and it's otherwise too close to tell if one is within that margin. Signs are counted likewise. A percentage is null where the mean size is within the margin. Agreement between methods doesn't show that they're right.", "quantities": [{"quantity": "its Ti 2p shift, against the line of Ti_Mg(+2) in the same crystal, in eV", "methods_and_checks": ["Each is a ΔSCF shift in VASP, with a whole core hole, on r²SCAN's structure in a cell of 160 sites, and is positive for a higher binding energy. A small v is a vacancy. This method missed its lab check: r²SCAN's shifts of hosts' atoms were a mean 56% off those measured for the same bonds at surfaces, at interfaces and in films, mostly too large at charged defects and too small at neutral ones, and its shifts of guests were 89% off. That of Si–H in silicon had the wrong sign, and no metal's line was checked."], "members": [{"member": "B_Mg–Ti_Mg(+3)", "note": "The Ti has 6 O at 1.92 to 2.08 Å.", "r²SCAN": 0.1, "HSE06": 0.05, "PBEsol": 0.12}, {"member": "Li_Mg–Ti_Mg(+1)", "note": "The Ti has 6 O at 1.93 to 2.06 Å.", "r²SCAN": -0.48, "HSE06": -0.5, "PBEsol": -0.46}, {"member": "N_O–Ti_Mg(+1)", "note": "The Ti has 1 N at 1.82 Å and 5 O at 2.04 to 2.25 Å.", "r²SCAN": -1.57, "HSE06": -1.81, "PBEsol": -1.44}, {"member": "Na_Mg–Ti_Mg(+1)", "note": "The Ti has 6 O at 1.93 to 2.04 Å.", "r²SCAN": -0.48, "HSE06": -0.5, "PBEsol": -0.47}, {"member": "Ti_Mg–H_i(+1)", "note": "The Ti has 1 H at 1.56 Å and 6 O at 2.08 to 2.10 Å.", "r²SCAN": -1.91, "HSE06": -2.35, "PBEsol": -1.77}, {"member": "Ti_Mg–v_Mg(0)", "note": "The Ti has 6 O at 1.89 to 2.12 Å. With the hole the lowest empty level lies only 0.19 eV in r²SCAN and 0.17 eV in PBEsol above the highest filled one, at this k-point. So some charge may have fallen towards that hole, or another final state may lie close by, and this shift is less sure.", "r²SCAN": -0.96, "HSE06": -1.01, "PBEsol": -0.93}], "agreement": {"margin": 0.1, "all methods": {"on_each_member's_sign": {"agree": 5, "disagree": 0, "too_close_to_tell": 1}, "on_each_pair's_order": {"agree": 14, "disagree": 0, "too_close_to_tell": 1}}, "HSE06 against r²SCAN": {"on_each_member's_sign": {"agree": 5, "disagree": 0, "too_close_to_tell": 1}, "on_each_pair's_order": {"agree": 14, "disagree": 0, "too_close_to_tell": 1}, "mean_difference": -0.137, "mean_absolute_difference_as_percent_of_the_mean_size": 14.9, "mean_absolute_difference_in_changes_between_members_as_percent_of_their_mean_size": 20.0}, "PBEsol against r²SCAN": {"on_each_member's_sign": {"agree": 5, "disagree": 0, "too_close_to_tell": 1}, "on_each_pair's_order": {"agree": 14, "disagree": 0, "too_close_to_tell": 1}, "mean_difference": 0.0583, "mean_absolute_difference_as_percent_of_the_mean_size": 6.4, "mean_absolute_difference_in_changes_between_members_as_percent_of_their_mean_size": 7.2}}}]}